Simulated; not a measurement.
{"film": "amorphous In–Ga–Zn oxide (In:Ga:Zn = 2:3:1)", "defect": "an oxygen vacancy", "series": "Oxygen vacancies in amorphous In–Ga–Zn oxide (In:Ga:Zn = 2:3:1), from site to site", "method": "Plane-wave PAW DFT in our DFT code, at the one k-point (¼, ¼, ¼) and at the film's own fixed lattice. r²SCAN found the structures, with the middle of a smooth cutoff at 330 eV in the searches and then at 540 eV. HSE06, DD-PBE0 and HISS are single points at those structures, at 510 eV. DD-PBE0 has 1/ε∞ = 0.282 of exact exchange, by the film's calculated ε∞, and HISS is a double range-separated hybrid. An even number of electrons was relaxed without spin, and then tested for a lower magnetic state in r²SCAN, but in the hybrids only at saddles with a narrow gap. \"HSE06, relaxed\" is no single point, but has each structure converged again in HSE06. At each charge DFT relaxed starting structures about the site, and for a full shell that stayed there a learned potential proposed more. The lowest form at the site was taken, which needn't be the lowest in the cell. Where hops were searched, it then settled, step by step, into any lower minimum that it reaches with its electrons kept, either over less than 0.2 eV or, if that minimum is no hop away, by a way no higher than its lowest hop. Values are for the settled form unless they say otherwise. A vacancy lies at that O site of the perfect film which is left over when all O are matched to those by the least movement, so it can move while trapped electrons stay on some of the same metals. An ionised one often settles at another site, and its main level then includes that move. Annealing, which wasn't done, would let an ionised one find lower sites and the glass close up further about it, and so raise its levels. A hop moves an O or H by over 1.5 Å to another site, or changes what an H is bonded to. It keeps any trapped electrons at every minimum and saddle on its way, and in r²SCAN has a barrier back of at least 0.15 eV. Its barrier is r²SCAN's highest saddle over the start, with no zero-point energy or correction for images. Where it has several, those within 0.1 eV of that one were tested too, and some lower ones, as where its prefactor is large. Its rate adds the waiting time over any of them that lengthens the wait by a quarter or more in some method. An untested one may still be the slowest. A rate is along that one way, and counts no time in any minimum but the start. A hop's end may fall further. A single hop may be undone, so these aren't the activation energies of diffusion. Climbing-image nudged elastic bands (NEBs) ran towards the likeliest neighbouring minima. A saddle was sought at each hump, and any that converged was relaxed down both sides, until saddles, or NEBs with no hump, joined the two ends, or a few rounds had run. The lowest hops found are given, with each sort of end in turn. Rates are from harmonic transition-state theory with quantum modes and no thermal expansion, times Skodje and Truhlar's tunnelling factor for a parabolic barrier. A prefactor is one saddle's rate divided by exp(−barrier/kT), so it includes the zero-point energy, which the barrier leaves out. Every method's rate has r²SCAN's prefactor, in which any other mode within 15 cm⁻¹ of zero counts as 15. The modes are the whole cell's, at the lower cutoff. Structures and charges are r²SCAN's. In, Ga and Zn count as bonded to O within 2.65, 2.35 and 2.5 Å, and to H within 2.45, 2.2 and 2.25. A bond to O is broken or made if it passes that by 0.15 Å on both sides. Coordinates are in Å from the O, the vacant site, the H or the middle of two H.", "film's_making": "The film is modelled by 8 cubic, periodic and stoichiometric cells of 174 atoms, with no surface and no hydrogen of their own. A learned potential cooled each from a melt, at 10 K/ps from 1,900 to 700 K, at no pressure. r²SCAN relaxed the cells to zero pressure, though a cube keeps a shear stress of about 1 GPa, and aged them: it put a vacancy (neutral, and +2) or a proton at each O, or a hydride beside each metal atom, relaxed, undid that and relaxed again, and kept any form that was over 0.04 eV lower with no O–O or metal–metal bond. A wider search can still find lower ones. A sputtered or ALD film isn't made so, and its structure may differ.", "known_errors": "At 34 sites r²SCAN's search was repeated with twice the effort and another seed. Of their 50 lowest barriers, 37 stayed within 0.05 eV. The rest moved by a median of 24%, and three several-fold, mostly as the defect began in another form. At the full cutoff and with opposite finite differences, 12 hops' r²SCAN prefactors moved by 0.08 of a decade (root mean square; 20%), but the harmonic approximation itself wasn't tested. Converged again in cells eight times as large, in r²SCAN at the lower cutoff, 61 barriers moved by 0.10 eV (root mean square; 12% of their mean), and most where the defect rearranges the film widely. Nine more had saddles whose filled level lay over r²SCAN's conduction edge or within 0.3 eV of it, and at least four of those ionised. Even with their electrons kept at the defect, the nine fell by 25% on average (17% in HSE06 at those structures), and two by over 75%. At the same structures, 31 r²SCAN barriers differed in VASP by 0.05 eV (root mean square; 6%). Against the RPA at the same structures, 36 barriers of defects with H were on average 12% lower in r²SCAN, and 7 to 8% in HSE06 and DD-PBE0, while HISS's scattered by 12%. For 24 of bare vacancies, the root mean square difference was 5% in HSE06 and DD-PBE0, 10% in r²SCAN and 14% in HISS. ", "lab_check": "We found no measured barrier or rate that is known to be this defect's, so these values are unchecked. Models of films' anneals and transistors' drift that were built on like calculations have missed their tests against measurements.", "cell": {"atoms": "In24 Ga36 Zn12 O102", "side_Å": 12.98, "film's_density_g/cm³": 5.81}, "site": "cell 7, site 160 (In2GaZn), an O that was chosen at random, apart from its cell's others", "charges": [{"charge": "+2", "start": {"vacant_O_site_in_the_perfect_film": {"its_metals_(and_how_many_O_each_has)": "Ga at 1.89 Å (4 O), Zn at 2.04 Å (5 O), In at 2.23 Å (5 O), In at 2.32 Å (6 O)", "Bader_charge_e": -1.31, "electron's_potential_energy_over_the_mean_at_O_eV": 0.11}}, "search": "12 relaxations at neighbouring places, 25 NEBs and 20 saddles", "hops": [{"hop": "the vacancy moves", "saddles_on_the_way": 2, "at_the_highest": "a rearrangement on the way", "film's_change": {"furthest_move": "O by 2.21 Å", "move_over_0.5_Å": "8 O, 3 Zn and 1 In", "bonds_broken": "6 In–O and 6 Zn–O", "bonds_made": "5 In–O and 4 Zn–O"}, "saddle": {"its_unstable_mode_moves_most": "Zn", "moving_O's_metals": "In at 2.07 Å (6 O), In at 2.11 Å (5 O)", "atoms_within_3.5_Å_of_the_moving_O_xyz": "O 0.00 0.00 0.00; In -1.35 -0.83 -1.34; In -0.04 0.81 1.95; Zn -0.53 1.95 -1.65; In 1.71 -1.69 1.16; O 2.06 0.31 1.69; O -0.15 0.43 -2.80; O -2.39 1.20 -1.36; O -0.12 -1.13 2.84; O 0.08 -2.97 0.81; O -1.91 1.71 1.70; O -2.84 -1.20 0.25; Ga 2.95 1.42 0.57; O 2.88 1.05 -1.30; In -1.70 -2.29 1.90; O 2.09 -1.67 -2.23", "imaginary_wavenumber_cm⁻¹": 132}, "end": {"metals_about_the_emptied_site": "In2Zn2"}, "end_over_the_start_eV": {"r²SCAN": 0.62, "HSE06": 0.77, "DD-PBE0": 0.82, "HISS": 0.92, "HSE06, relaxed": 0.74}, "barrier_eV": {"r²SCAN": 0.82, "HSE06": 1.03, "DD-PBE0": 1.09, "HISS": 1.23, "HSE06, relaxed": 1.01}, "barrier's_range_across_methods": {"eV": 0.4, "percent_of_their_mean": 39}, "zero-point_change_eV": -0.08, "rates": {"100 °C": {"prefactor_THz": 160.0, "log10_of_the_rate_per_second": {"r²SCAN": 3.1, "HSE06": 0.3, "DD-PBE0": -0.5, "HISS": -2.4, "HSE06, relaxed": 0.6}, "range_in_decades": 5.4}, "250 °C": {"prefactor_THz": 120.0, "log10_of_the_rate_per_second": {"r²SCAN": 6.1, "HSE06": 4.2, "DD-PBE0": 3.6, "HISS": 2.3, "HSE06, relaxed": 4.4}, "range_in_decades": 3.9}, "400 °C": {"prefactor_THz": 110.0, "log10_of_the_rate_per_second": {"r²SCAN": 7.9, "HSE06": 6.3, "DD-PBE0": 5.9, "HISS": 4.8, "HSE06, relaxed": 6.5}, "range_in_decades": 3.0}}}, {"hop": "the vacancy moves", "saddles_on_the_way": 3, "at_the_highest": "a rearrangement on the way", "film's_change": {"furthest_move": "O by 1.69 Å", "move_over_0.5_Å": "4 O, 1 Zn, 1 Ga and 1 In", "bonds_broken": "2 In–O, 2 Ga–O and 2 Zn–O", "bonds_made": "3 In–O, 3 Ga–O and 1 Zn–O"}, "saddle": {"its_unstable_mode_moves_most": "Ga", "moving_O's_metals": "Ga at 1.87 Å (4 O), Zn at 1.92 Å (4 O)", "atoms_within_3.5_Å_of_the_moving_O_xyz": "O 0.00 0.00 0.00; Ga 0.26 1.15 1.45; Zn -1.32 -0.96 -1.02; Ga 1.68 -1.38 0.95; Ga -1.57 1.83 -1.02; O 1.52 -0.01 2.14; Ga 1.50 0.94 -2.17; O 0.19 2.29 -1.78; O -2.68 1.23 0.31; O 2.15 -1.96 -0.71; O 0.90 -0.67 -2.81; O -1.02 1.12 2.75; O -2.10 0.48 -2.29; O 0.84 2.85 1.12; O 2.79 1.44 -0.95; O -0.89 -2.76 -1.70; O 0.79 -2.78 1.80", "imaginary_wavenumber_cm⁻¹": 150}, "end": {"metals_about_the_emptied_site": "Ga2Zn"}, "end_over_the_start_eV": {"r²SCAN": 0.48, "HSE06": 0.42, "DD-PBE0": 0.41, "HISS": 0.36}, "barrier_eV": {"r²SCAN": 0.93, "HSE06": 0.97, "DD-PBE0": 0.99, "HISS": 1.02, "HSE06, relaxed": 0.97}, "barrier's_range_across_methods": {"eV": 0.09, "percent_of_their_mean": 9}, "zero-point_change_eV": -0.04, "other_saddles_that_slow_it": [{"over_r²SCAN's_highest_eV": {"r²SCAN": -0.09, "HSE06": -0.1, "DD-PBE0": -0.11, "HISS": -0.14}, "imaginary_wavenumber_cm⁻¹": 76, "zero-point_change_eV": -0.03, "prefactor_THz": {"100 °C": 170.0, "250 °C": 180.0, "400 °C": 180.0}}], "rates": {"100 °C": {"prefactor_THz": 470.0, "log10_of_the_rate_per_second": {"r²SCAN": 2.0, "HSE06": 1.5, "DD-PBE0": 1.3, "HISS": 0.9, "HSE06, relaxed": 1.5}, "range_in_decades": 1.1}, "250 °C": {"prefactor_THz": 470.0, "log10_of_the_rate_per_second": {"r²SCAN": 5.6, "HSE06": 5.2, "DD-PBE0": 5.1, "HISS": 4.8, "HSE06, relaxed": 5.2}, "range_in_decades": 0.7}, "400 °C": {"prefactor_THz": 470.0, "log10_of_the_rate_per_second": {"r²SCAN": 7.5, "HSE06": 7.3, "DD-PBE0": 7.1, "HISS": 7.0, "HSE06, relaxed": 7.3}, "range_in_decades": 0.5}}, "notes": ["At the end, relaxing in HSE06 led to another structure, with a move of 1.0 Å, so that has no value.", "Its rates count the other saddle given too, while the barrier and the prefactor beside them are those of r²SCAN's highest alone. A height over it is from single points at both saddles, as the search left them, with spin tested only at a narrow gap. Relaxed HSE06 takes HSE06's."]}, {"hop": "the vacancy moves", "saddles_on_the_way": 2, "at_the_highest": "a rearrangement on the way", "film's_change": {"furthest_move": "O by 2.60 Å", "move_over_0.5_Å": "7 O, 2 Zn, 1 Ga and 1 In", "bonds_broken": "3 In–O, 2 Ga–O and 2 Zn–O", "bonds_made": "3 In–O, 1 Ga–O and 2 Zn–O"}, "saddle": {"its_unstable_mode_moves_most": "Ga", "moving_O's_metals": "Zn at 1.91 Å (4 O), In at 2.15 Å (6 O), In at 2.20 Å (6 O)", "atoms_within_3.5_Å_of_the_moving_O_xyz": "O 0.00 0.00 0.00; Zn -0.88 1.69 -0.19; In -1.58 -1.35 0.57; In 1.68 -0.40 -1.37; Ga 1.71 0.92 1.66; O 2.66 0.60 0.20; O -2.62 0.69 0.38; O 1.33 2.03 -1.84; O 0.42 -1.83 -2.45; O 1.18 -0.31 2.85; O 2.03 -2.31 -0.43; In -1.32 -0.80 -2.90; O -0.17 3.28 0.69; O -0.58 -2.53 2.17; O -1.08 -3.29 -0.39", "imaginary_wavenumber_cm⁻¹": 134}, "end": {"metals_about_the_emptied_site": "In2GaZn"}, "end_over_the_start_eV": {"r²SCAN": 0.65, "HSE06": 0.63, "DD-PBE0": 0.64, "HISS": 0.6, "HSE06, relaxed": 0.64}, "barrier_eV": {"r²SCAN": 1.44, "HSE06": 1.45, "DD-PBE0": 1.48, "HISS": 1.55, "HSE06, relaxed": 1.44}, "barrier's_range_across_methods": {"eV": 0.11, "percent_of_their_mean": 7}, "zero-point_change_eV": -0.03, "other_saddles_that_slow_it": [{"over_r²SCAN's_highest_eV": {"r²SCAN": -0.14, "HSE06": -0.18, "DD-PBE0": -0.2, "HISS": -0.3}, "imaginary_wavenumber_cm⁻¹": 72, "zero-point_change_eV": 0.01, "prefactor_THz": {"100 °C": 35.0, "250 °C": 42.0, "400 °C": 46.0}}], "rates": {"100 °C": {"prefactor_THz": 430.0, "log10_of_the_rate_per_second": {"r²SCAN": -4.9, "HSE06": -5.0, "DD-PBE0": -5.4, "HISS": -6.3, "HSE06, relaxed": -4.8}, "range_in_decades": 1.4}, "250 °C": {"prefactor_THz": 430.0, "log10_of_the_rate_per_second": {"r²SCAN": 0.6, "HSE06": 0.6, "DD-PBE0": 0.3, "HISS": -0.3, "HSE06, relaxed": 0.7}, "range_in_decades": 1.0}, "400 °C": {"prefactor_THz": 430.0, "log10_of_the_rate_per_second": {"r²SCAN": 3.6, "HSE06": 3.6, "DD-PBE0": 3.4, "HISS": 3.0, "HSE06, relaxed": 3.7}, "range_in_decades": 0.7}}, "notes": ["Its rates count the other saddle given too, while the barrier and the prefactor beside them are those of r²SCAN's highest alone. A height over it is from single points at both saddles, as the search left them, with spin tested only at a narrow gap. Relaxed HSE06 takes HSE06's."]}]}, {"charge": "0", "start": {"vacant_O_site_in_the_perfect_film": {"its_metals_(and_how_many_O_each_has)": "Ga at 1.89 Å (4 O), Zn at 2.04 Å (5 O), In at 2.23 Å (5 O), In at 2.32 Å (6 O)", "Bader_charge_e": -1.31, "electron's_potential_energy_over_the_mean_at_O_eV": 0.11}, "trapped_electrons": {"of_the_highest_filled_level": "Ga with 3 O has 20% (and gains 0.67 e), Zn with 3 O has 18% (and gains 0.41 e)", "closest_of_those_metals": "Ga–Zn at 2.45 Å, against 3.18 in the perfect film"}}, "search": "13 relaxations at neighbouring places, 11 NEBs and 14 saddles", "ionising": "It can give electrons to the conduction band. In r²SCAN the lowest such way found has its top 0.28 eV over the start. That is only an upper bound, and has no rate, since the band lies well over its true edge at this k-point.", "hops": "None with a converged saddle and its electrons trapped all the way was found within about 3.5 eV, which doesn't show that there is none."}], "note_on_the_runs": "A run of rough relaxations has up to four, with the time of all and the steps of the longest.", "run_times": ["rough r²SCAN relaxations of a search, in our DFT code, 7 runs (173 atoms): 81 to 1,242 s each on 4 vCPUs (AMD EPYC, Intel Xeon).", "rough r²SCAN bands, with their saddles and descents, in our DFT code, 36 runs (173 atoms): 82 to 1,724 s each on 8 vCPUs (AMD EPYC, Intel Xeon).", "r²SCAN saddle search and single point, in our DFT code, 4 runs (173 atoms): 201 to 345 s each on 8 vCPUs (AMD EPYC).", "single points in HSE06, DD-PBE0, HISS, with the search for lower states, in our DFT code, 6 runs (173 atoms): 42 to 72 s each on one H100.", "HSE06 saddle search and single point, in our DFT code, 3 runs (173 atoms): 30 to 53 s each on one H100.", "r²SCAN relaxation and single point, in our DFT code, 3 runs (173 atoms): 168 to 191 s each on 8 vCPUs (AMD EPYC).", "HSE06 relaxation and single point, in our DFT code, 3 runs (173 atoms): 25 to 31 s each on one H100.", "the whole cell's rough r²SCAN force constants, by finite differences, in our DFT code, 7 runs (173 atoms): 182 to 259 s each on one H100.", "single points in r²SCAN, HSE06, DD-PBE0, HISS, with the search for lower states, in our DFT code, 6 runs (173 atoms): 44 to 90 s each on one H100."]}